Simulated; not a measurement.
{"formula": "Fr2RbCmF6", "space_group": "Fm-3m", "property": "magnetic ordering temperature, exchange couplings and magnons", "method": {"name": "r²SCAN fit to collinear orders' energies, with a classical Monte Carlo", "program": "The DFT code and UppASD 6.0.2", "known_error": "Our tests had too few crystals with such spins to give its error."}, "notes": ["These values belong to the calculated collinear order, which may well not be the real one, and another order would have others.", "The couplings are from the energies of collinear orders, with the relaxed crystal held. 8 runs were made, in cells of up to 40 atoms. The k-meshes have 12 to 36 points.", "The remaining notes are on the crystal's structure and ground state.", "Nearly all the compounds of Cm and Fr from which the hull is built are copies of like elements' compounds, so a missing competing phase is likelier than usual.", "The gap of a halide in r²SCAN is typically 25 to 35% too narrow, by our tests.", "With spin–orbit coupling a gap in r²SCAN is usually too narrow, so it needn't be nearer the real one than the gap without.", "r²SCAN can choose the wrong magnetic order, or give one to a crystal that really has none."], "caution": "Some of these results are doubtful; see the notes after them.", "structure": {"cell": {"a": 9.879}, "sites": [["Fr", "8c", 0.25, 0.25, 0.25], ["Rb", "4a", 0, 0, 0], ["Cm", "4b", 0.5, 0.5, 0.5], ["F", "24e", 0.2707, 0, 0]], "relaxed_in": "r²SCAN", "starting_structure": "a guess, made by putting other elements into another crystal's structure, with its cell estimated from like compounds, by learned potentials and a fit to DFT's volumes"}, "values": {"curie_temperature_K": null}, "ground_state": {"method": "r²SCAN", "program": "dft", "energy_above_hull_meV_per_atom": 13, "magnetic_order": "ferromagnetic", "kind_of_order_is_decided_in_this_method": false}, "notes_on_the_results": {"notes": ["The fit is too poor for any of the figures below to be given as a value. Such a misfit comes from couplings of more than two spins, from orbitals that are filled differently in different orders, or from longer couplings than could be fitted.", "They are fitted to E = −Σ J e·e over pairs of unit vectors, so a positive J favours parallel spins. There is 1 coupling, out to 7.0 Å, which takes in those of longer bonds. The fit misses the energies by 0.00 meV per spin, where those energies span 0.01 meV per spin. The spins are Cm 7.0 μB, by the orders' net moments. Spin–orbit coupling is left out, and the functional describes the f moments of Cm badly, so what follows may be far from the truth.", "No coupling reaches 0.01 meV, so its spins are as good as free, and there are no values.", "The remaining notes are on the crystal's structure and ground state.", "The magnetic order is undecided, since the lowest states are too close to rank with confidence.", "The gap depends on the order: in r²SCAN and on the same k-points, another state, with opposed spins and no net moment, has a gap that is 0.07 eV wider."]}, "run_times": {"this_property": ["r²SCAN single point, 4 runs (20 atoms, spin-polarised): from 53 s (25 k-points) to 1.7 min (36 k-points) on 4 vCPUs (Intel Xeon), summing to 5.3 min.", "r²SCAN single point, 4 runs (40 atoms, spin-polarised): from 51 s (12 k-points) to 1.8 min (16 k-points) on 16 vCPUs (Intel Xeon), summing to 5.2 min.", "Together these used 1.7 vCPU-hours."]}}